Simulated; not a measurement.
{"series": "Reactions of YCl3 in the gas: insertion at Y–Cl", "what_changes": "the other molecule", "about": "These values are gathered from the members' own records, and the series may have further members that aren't given here. A pair of members is compared in the methods that have both. The methods disagree on it if two put it in opposite orders, each by more than any stated margin, and it's otherwise too close to tell if one is within that margin. Signs are counted likewise. A percentage is null where the mean size is within the margin. Agreement between methods doesn't show that they're right.", "quantities": [{"quantity": "the reaction's enthalpy at 298 K, in kJ/mol", "methods_and_checks": ["Single points in def2-TZVPD in PySCF, on ωB97X-D3(BJ) structures (or in a few cases ωB97X-V's) that the learned potential OrbMol-v2 proposed, with harmonic thermal terms. Each is one reaction of free molecules in the gas, which was listed by rule, and the pair may react faster in another way. Against measurements on small molecules, ωB97M-V missed three of our five marks. Its reaction enthalpies are off by 7 kJ/mol on average (8%) in 27 cases with no transition metal, which passed, and by 20 (24%) in 14 with one, which missed. Its 16 rates of abstraction are off threefold on average, which passed. Its 12 other rates are off twentyfold, and their changes between like cases by 106%, which missed. The worst are its only two of transition metals: Ti(NMe2)4 with NH3 is ten million times too slow, for no known reason, and Fe(CO)4 with H2, which changes spin, 20,000 times too fast. Its 20 activation energies are off by 7 kJ/mol (42%), which missed. In that order CCSD(T), which lacks that Ti case, is off by 6%, 16%, elevenfold, eightfold and 21%. Four more cases have no calculated rate. Nearly all the rates are of silanes and germanes, and none is of Mo, W, Ru, Rh or Ir, nor of an exchange between centres, a silylation, an addition to an oxo or a transfer of O."], "members": [{"member": "YCl3 + SiCl2 → Y(SiCl3)Cl2", "note": "Its own record has doubts. ", "ωB97M-V": -76.5, "PW6B95-D3(BJ)": -86.4, "PBE0-D3(BJ)": -96.4, "r²SCAN-D4": -94.7}, {"member": "YCl3 + SiF2 → Y(SiClF2)Cl2", "note": "Its own record has doubts.", "ωB97M-V": -64.3, "PW6B95-D3(BJ)": -75.3, "PBE0-D3(BJ)": -84.8, "r²SCAN-D4": -87.8}, {"member": "YCl3 + SiH2 → Y(SiH2Cl)Cl2", "note": "Its own record has doubts.", "ωB97M-V": -154.7, "PW6B95-D3(BJ)": -168.0, "PBE0-D3(BJ)": -176.3, "r²SCAN-D4": -177.3}], "agreement": {"margin": 4.0, "all methods": {"on_each_member's_sign": {"agree": 3, "disagree": 0}, "on_each_pair's_order": {"agree": 3, "disagree": 0}}, "PW6B95-D3(BJ) against ωB97M-V": {"on_each_member's_sign": {"agree": 3, "disagree": 0}, "on_each_pair's_order": {"agree": 3, "disagree": 0}, "mean_difference": -11.4, "mean_absolute_difference_as_percent_of_the_mean_size": 11.6, "mean_absolute_difference_in_changes_between_members_as_percent_of_their_mean_size": 3.8}, "PBE0-D3(BJ) against ωB97M-V": {"on_each_member's_sign": {"agree": 3, "disagree": 0}, "on_each_pair's_order": {"agree": 3, "disagree": 0}, "mean_difference": -20.7, "mean_absolute_difference_as_percent_of_the_mean_size": 21.0, "mean_absolute_difference_in_changes_between_members_as_percent_of_their_mean_size": 1.9}, "r²SCAN-D4 against ωB97M-V": {"on_each_member's_sign": {"agree": 3, "disagree": 0}, "on_each_pair's_order": {"agree": 3, "disagree": 0}, "mean_difference": -21.4, "mean_absolute_difference_as_percent_of_the_mean_size": 21.8, "mean_absolute_difference_in_changes_between_members_as_percent_of_their_mean_size": 5.9}}}]}